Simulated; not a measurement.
{"property": "how strain changes a point defect's energies", "host": "α-quartz", "formula": "SiO2", "defect": "F on a site of O paired with a vacancy of O", "symbol": "F_O–v_O", "method": "Plane-wave PAW DFT, in a supercell of 144 sites with one k-point away from Γ, Gaussian smearing of 0.01 eV and no symmetry, at 0 K and without vibrations, dispersion or spin–orbit coupling. Each charge starts from its own lowest site, structure and spin, which a search of many sites, rebonded shapes and random moves had found in r²SCAN and HSE06, without strain and with an older build. HSE06 relaxed the atoms to 0.005 eV/Å without strain, and to 0.01 at each strain of the series. DD-r²SCAN and r²SCAN each moved the atoms again, without strain. Each method has its own lattice and elastic constants, and its cutoff's middle is 510 eV in HSE06, 570 eV in DD-r²SCAN and 570 eV in r²SCAN. DD-r²SCAN is a dielectric-dependent global hybrid on r²SCAN, whose 41.7% of exact exchange is the inverse of r²SCAN's optical permittivity. G₀W₀ gives only the slope of the host's gap, on r²SCAN's orbitals and lattice and among 4×4×2 k-points, and warned that its gap or screening isn't converged. Each relaxed cell was searched for lower electronic states, with an open shell's net spin held. A strained one starts from the unstrained structure and magnetic order, so another form may come lower under strain. Dipoles come from the stress less the perfect supercell's, averaged over the defect's own symmetry. Charged formation energies have Kumagai and Oba's correction, with r²SCAN's static permittivity and its slope in the strain. Their dipoles take the band edge's own slope, in place of the program's estimated offset.", "known_error": "Against measurements, and as a share of their mean size, HSE06 missed the volumes of 12 dopants in Si, Ge, GaAs and diamond by 20% on average, the pressure shifts of 16 levels in Si, Ge, GaAs and InP by 19%, and the traceless dipoles of 6 defects in Si and diamond by 26%, with every clear sign right. Most of those levels' shifts are largely the band's own. No other host was checked, and so no oxide or nitride.", "definitions": "Strain and stress are positive in tension. The conventional cell's a lies along x and its b in the plane of x and y, and tensors are listed as xx, yy, zz, yz, xz and xy. The elastic dipole is minus the formation energy's slope in the strain, with the atoms' chemical potentials fixed. The relaxation volume is that energy's slope in the pressure, where 1 Å³ is 6.24 meV/GPa. It's the crystal's change of volume at a fixed number of sites. An atom's listed neighbours are only its nearest, and may leave out bonds that are over about a tenth longer. So these volumes and the series leave out the new site that a vacancy's atom may take elsewhere, which its formation volume and enthalpy would include. A charged defect's values depend on where its electrons go, and have the Fermi level tied to the valence band's top unless they name the conduction band. Where a strain splits either edge, dipoles and slopes take its mean, while the series takes the highest valence state and the lowest conduction one. Under biaxial strain the crystal is a film on the named plane with a free face, and under uniaxial stress a bar along the named direction with free sides, both by linear elasticity. Slopes are for the printed orientation under each equivalent plane or direction. The series takes at each sign the one that lowers the energy most, as if the defect could turn. Each charge is oriented and turned by itself, so the difference of two charges' printed slopes needn't be a level's. The values hold only for the printed form and its copies under the host's symmetry. Any form on an unlike site or along an unlike bond wasn't strained, though it can lie close in energy and have slopes of the other sign.", "notes": ["In this host relaxation volumes, and the slopes that follow from them, can depend on the supercell's size. In r²SCAN a larger supercell changed 5 of 14 tested states' relaxation volumes in this host by 12 to 26%.", "A charged state's volume from the pressure series' energies is rough in this host. A level that involves a strongly relaxed state can depend on the cell. ", "By the search it can also take the charge +3, at which it wasn't strained.", "All the methods share a supercell and k-point that needn't have the host's symmetry. Where an unpaired electron has nearly equal orbitals to choose from, that can pick one or turn the dipole."], "host_crystal": {"space_group": "P3_221", "a_b_c_Å": {"HSE06": [4.982, 4.982, 5.467], "DD-r²SCAN": [4.904, 4.904, 5.392], "r²SCAN": [4.919, 4.919, 5.416]}, "volume_per_atom_Å3": {"HSE06": 13.06, "DD-r²SCAN": 12.48, "r²SCAN": 12.61}, "bulk_modulus_GPa": {"HSE06": 32, "DD-r²SCAN": 36, "r²SCAN": 38}, "elastic_constants_in_HSE06_GPa": {"C11": 87, "C12": -3, "C13": 7, "C14": 20, "C24": -20, "C33": 94, "C44": 55, "C56": 20, "C66": 45}, "band_gap_eV": {"HSE06": 7.7, "DD-r²SCAN": 10.63, "r²SCAN": 6.61}, "gap_under_pressure_meV_per_GPa": {"HSE06": 105.0, "DD-r²SCAN": 129.0, "r²SCAN": 93.1, "G₀W₀": 77.2}, "dipole_to_add_per_unit_charge_for_the_conduction_band_in_HSE06_eV": [3.5, 3.5, 3.0, 0.0, 0.0, 0.0]}, "states": [{"charge": 1, "net_spin_μB": 0, "structure_in_HSE06": {"point_group_within_0.1_Å": "1", "in_words": "One F has 2 Si at 1.72 to 1.86 Å, and lies 0.16 Å from a site of O, which in the perfect crystal has 2 neighbours at a mean 1.61 Å. A site of O, which in the perfect crystal has 2 neighbours at a mean 1.61 Å, is empty, with 1 Si at 1.10 Å and 1 Si at 1.45 Å from its middle. The host's other largest moves are O by 0.56 Å, Si by 0.55 Å and O by 0.34 Å.", "nearest_atoms_Å": ["F -0.87 -0.29 -0.89", "Si 0.35 0.71 0.09", "Si 1.30 -1.11 1.44", "Si -1.12 -1.50 -2.09", "O -0.68 1.66 0.83", "O -1.54 4.20 0.70"]}, "Bader_charges_and_volumes_in_HSE06": "F -0.91 e and 15.3 Å³; the perfect host's O -1.68 e and 18.2 Å³; the perfect host's Si +3.35 e and 2.7 Å³", "elastic_dipole_eV": {"HSE06": [0.6, -7.6, -2.8, 4.1, -0.3, 2.6], "DD-r²SCAN": [0.3, -7.4, -2.9, 4.5, -0.4, 2.0], "r²SCAN": [0.2, -6.7, -2.6, 4.4, -0.5, 1.7]}, "relaxation_volume_Å3": {"HSE06": -16.5, "DD-r²SCAN": -14.9, "r²SCAN": -12.9}, "relaxation_volume_with_the_Fermi_level_at_the_conduction_band_Å3": {"HSE06": 0.3, "DD-r²SCAN": 5.8, "r²SCAN": 2.1}, "slopes_of_the_formation_energy": {"meV_per_%_of_biaxial_strain": {"(0 0 1)": {"HSE06": 66, "DD-r²SCAN": 66, "r²SCAN": 59}}, "meV_per_%_of_strain_under_uniaxial_stress": {"[1 0 0]": {"HSE06": 4, "DD-r²SCAN": 2, "r²SCAN": 0}, "[1 1 0]": {"HSE06": 20, "DD-r²SCAN": 20, "r²SCAN": 18}, "[0 1 0]": {"HSE06": 70, "DD-r²SCAN": 62, "r²SCAN": 56}}}}, {"charge": 0, "net_spin_μB": 1, "structure_in_HSE06": {"point_group_within_0.04_Å": "1", "in_words": "One F has 1 Si at 1.58 Å, and lies 0.24 Å from a site of O, which in the perfect crystal has 2 neighbours at a mean 1.61 Å. One Si lies between the sites, with 2 O at 1.65 Å. A site of O, which in the perfect crystal has 2 neighbours at a mean 1.61 Å, is empty, with 1 Si at 1.40 Å from its middle. A site of Si, which in the perfect crystal has 4 neighbours at a mean 1.61 Å, is empty, with 2 O at 1.51 to 1.58 Å and 1 F at 1.81 Å from its middle. The host's other largest moves are O by 0.57 Å. The largest moments, in μB, are 0.55 on Si and 0.12 on Si.", "nearest_atoms_Å": ["F -1.26 -0.97 -0.95", "Si 0.71 0.64 0.43", "Si 1.17 -1.55 1.38", "O -0.79 1.22 0.82", "O 0.91 0.95 -1.18", "Si -1.31 -2.04 -2.11"]}, "Bader_charges_and_volumes_in_HSE06": "F -0.88 e and 17.2 Å³; Si +1.73 e and 14.6 Å³", "elastic_dipole_eV": {"HSE06": [3.5, -4.0, -0.8, 5.1, 2.7, 4.0], "DD-r²SCAN": [3.9, -3.4, -0.6, 5.2, 2.4, 3.2], "r²SCAN": [3.7, -2.7, -0.4, 5.1, 1.9, 2.7]}, "relaxation_volume_Å3": {"HSE06": -2.1, "DD-r²SCAN": 0.1, "r²SCAN": 1.2}, "slopes_of_the_formation_energy": {"meV_per_%_of_biaxial_strain": {"(0 0 1)": {"HSE06": 4, "DD-r²SCAN": -7, "r²SCAN": -11}}, "meV_per_%_of_strain_under_uniaxial_stress": {"[1 0 0]": {"HSE06": -18, "DD-r²SCAN": -23, "r²SCAN": -24}, "[1 1 0]": {"HSE06": -16, "DD-r²SCAN": -16, "r²SCAN": -17}, "[0 1 0]": {"HSE06": 39, "DD-r²SCAN": 31, "r²SCAN": 27}}}}, {"charge": -1, "net_spin_μB": 0, "structure_in_HSE06": {"point_group_within_0.1_Å": "1", "in_words": "One F lies between the sites, with 1 Si at 1.70 Å. A site of O, which in the perfect crystal has 2 neighbours at a mean 1.61 Å, is empty, with 2 Si at 1.23 to 1.30 Å from its middle. A site of O, which in the perfect crystal has 2 neighbours at a mean 1.61 Å, is empty, with 2 Si at 1.22 to 1.34 Å from its middle. The host's other largest moves are O by 0.57 Å, Si by 0.43 Å, Si by 0.39 Å and Si by 0.39 Å.", "nearest_atoms_Å": ["F 1.41 1.43 -0.50", "Si -1.53 -1.56 1.92", "Si 0.20 0.51 -1.26", "Si 1.03 -1.33 0.05", "Si -3.50 -1.49 0.50", "O -0.20 -1.80 1.05"]}, "Bader_charges_and_volumes_in_HSE06": "F -0.90 e and 13.6 Å³", "elastic_dipole_eV": {"HSE06": [-5.9, -0.9, -5.4, 1.8, -4.6, -2.3], "DD-r²SCAN": [-4.2, -0.1, -4.9, 1.6, -5.7, -3.1], "r²SCAN": [-3.3, 0.3, -4.7, 1.6, -6.0, -2.9]}, "relaxation_volume_Å3": {"HSE06": -19.9, "DD-r²SCAN": -13.0, "r²SCAN": -9.9}, "relaxation_volume_with_the_Fermi_level_at_the_conduction_band_Å3": {"HSE06": -36.7, "DD-r²SCAN": -33.7, "r²SCAN": -24.8}, "slopes_of_the_formation_energy": {"meV_per_%_of_biaxial_strain": {"(0 0 1)": {"HSE06": 60, "DD-r²SCAN": 35, "r²SCAN": 19}}, "meV_per_%_of_strain_under_uniaxial_stress": {"[1 0 0]": {"HSE06": 61, "DD-r²SCAN": 45, "r²SCAN": 35}, "[1 1 0]": {"HSE06": 17, "DD-r²SCAN": 10, "r²SCAN": 5}, "[0 1 0]": {"HSE06": 7, "DD-r²SCAN": -10, "r²SCAN": -16}}}}], "levels": [{"transition": "(+1/0)", "above_the_valence_band_eV": {"HSE06": 4.92, "DD-r²SCAN": 6.75, "r²SCAN": 4.08}, "growth_of_its_distance_from_the_valence_band_meV_per_GPa": {"HSE06": 90, "DD-r²SCAN": 94, "r²SCAN": 87}, "growth_of_its_distance_from_the_conduction_band_meV_per_GPa": {"HSE06": 15, "DD-r²SCAN": 35, "r²SCAN": 6}}, {"transition": "(0/-1)", "notes": ["These charges' lowest forms are different centres, on unlike sites, along unlike axes or with their parts exchanged. So this level and its shifts hold only if the defect can move from one to the other."], "above_the_valence_band_eV": {"HSE06": 5.48, "DD-r²SCAN": 7.36, "r²SCAN": 4.57}, "growth_of_its_distance_from_the_valence_band_meV_per_GPa": {"HSE06": -111, "DD-r²SCAN": -82, "r²SCAN": -69}, "growth_of_its_distance_from_the_conduction_band_meV_per_GPa": {"HSE06": 216, "DD-r²SCAN": 211, "r²SCAN": 162}}], "agreement_of_the_methods": "Each of the defect's volumes and slopes has 3 methods. Of the 20 that aren't close to zero, they differ on the sign of 3 (the volume of the charge 0, the biaxial slope for the charge 0 on (0 0 1) and the uniaxial slope for the charge -1 on [0 1 0]), and their range is a median 35% of the largest size. They differ on the order of the charges' volumes.", "series_in_HSE06": {"hydrostatic_pressure": {"volume_change_%": [-1.5, 0.0, 1.5], "pressure_GPa": [0.52, 0.0, -0.45], "band_gap_eV": [7.754, 7.702, 7.649], "charge_+1": {"change_in_formation_energy_meV": [-51, 0, 56], "the_same_at_the_conduction_band_meV": [1, 0, 3], "mean_distance_from_F_to_its_2_nearest_Si_Å": [1.785, 1.79, 1.796], "mean_distance_from_an_empty_site_of_O_to_its_neighbours_Å": [1.277, 1.272, 1.269]}, "charge_0": {"change_in_formation_energy_meV": [-5, 0, 9], "mean_distance_from_F_to_its_1_nearest_Si_Å": [1.581, 1.581, 1.581], "mean_distance_from_an_empty_site_of_O_to_its_neighbours_less_any_that_has_left_its_site_Å": [1.407, 1.395, 1.383]}, "charge_-1": {"change_in_formation_energy_meV": [-53, 0, 64], "mean_distance_from_F_to_its_1_nearest_Si_Å": [1.696, 1.696, 1.695], "mean_distance_from_an_empty_site_of_O_to_its_neighbours_Å": [1.276, 1.273, 1.271]}, "(+1/0)_above_the_valence_band_eV": [4.968, 4.922, 4.874], "(0/-1)_between_different_centres_above_the_valence_band_eV": [5.43, 5.478, 5.533]}, "biaxial_strain_on_(0 0 1)": {"strain_%": [-2.0, -1.0, 0.0, 1.0, 2.0], "stress_GPa": [-1.82, -0.88, 0.0, 0.78, 1.53], "volume_change_per_unit_strain": 1.85, "band_gap_eV": [7.834, 7.768, 7.702, 7.633, 7.55], "rise_of_the_valence_top_beyond_its_mean_slope_meV": [-1, -1, 0, 4, 21], "charge_+1": {"change_in_formation_energy_meV": [-134, -67, 0, 74, 170], "the_same_at_the_conduction_band_meV": [-2, -2, 0, 5, 18], "mean_distance_from_F_to_its_2_nearest_Si_Å": [1.778, 1.784, 1.79, 1.797, 1.805], "mean_distance_from_an_empty_site_of_O_to_its_neighbours_Å": [1.286, 1.279, 1.272, 1.268, 1.267]}, "charge_0": {"change_in_formation_energy_meV": [-3, -2, 0, 7, 25], "mean_distance_from_F_to_its_1_nearest_Si_Å": [1.58, 1.58, 1.581, 1.581, 1.581], "mean_distance_from_an_empty_site_of_O_to_its_neighbours_less_any_that_has_left_its_site_Å": [1.42, 1.41, 1.395, 1.38, 1.363]}, "charge_-1": {"change_in_formation_energy_meV": [-84, -49, 0, 71, 182], "mean_distance_from_F_to_its_1_nearest_Si_Å": [1.695, 1.695, 1.696, 1.696, 1.693], "mean_distance_from_an_empty_site_of_O_to_its_neighbours_Å": [1.284, 1.277, 1.273, 1.27, 1.27]}, "(+1/0)_above_the_valence_band_eV": [5.052, 4.987, 4.922, 4.855, 4.776], "(0/-1)_between_different_centres_above_the_valence_band_eV": [5.397, 5.431, 5.478, 5.542, 5.634]}, "uniaxial_stress_along_[1 0 0]_unless_another_is_named": {"strain_%": [-1.0, 0.0, 1.0], "stress_GPa": [-0.8, 0.0, 0.8], "volume_change_per_unit_strain": 0.89, "band_gap_eV": [7.733, 7.702, 7.657], "rise_of_the_valence_top_beyond_its_mean_slope_meV": [0, 0, 13], "charge_+1": {"direction": ["[0 1 0]", null, "[1 0 0]"], "change_in_formation_energy_meV": [-68, 0, 18], "the_same_at_the_conduction_band_meV": [-37, 0, -27], "mean_distance_from_F_to_its_2_nearest_Si_Å": [1.788, 1.79, 1.793], "mean_distance_from_an_empty_site_of_O_to_its_neighbours_Å": [1.278, 1.272, 1.272]}, "charge_0": {"direction": ["[0 1 0]", null, "[1 0 0]"], "change_in_formation_energy_meV": [-35, 0, -17], "mean_distance_from_F_to_its_1_nearest_Si_Å": [1.581, 1.581, 1.581], "mean_distance_from_an_empty_site_of_O_to_its_neighbours_less_any_that_has_left_its_site_Å": [1.403, 1.395, 1.394]}, "charge_-1": {"direction": ["[1 0 0]", null, "[0 1 0]"], "change_in_formation_energy_meV": [-53, 0, 1], "mean_distance_from_F_to_its_1_nearest_Si_Å": [1.695, 1.696, 1.695], "mean_distance_from_an_empty_site_of_O_to_its_neighbours_Å": [1.276, 1.273, 1.273]}, "(+1/0)_above_the_valence_band_eV": [4.954, 4.922, 4.887], "(0/-1)_between_different_centres_above_the_valence_band_eV": [5.46, 5.478, 5.495]}}, "run_times": ["HSE06 relaxation and search for lower states of the perfect supercell, in the DFT code (144 atoms): 24 s on one H200.", "HSE06 relaxation and search for lower states, in the DFT code, 3 runs (143 atoms): 25 to 28 s each on one H200.", "HSE06 relaxations and searches for lower states under strain of the perfect supercell, in the DFT code (144 atoms): 37 s on one H100.", "HSE06 relaxations and searches for lower states under strain of the perfect supercell, in the DFT code, 3 runs (144 atoms): 38 to 68 s each on one H200.", "HSE06 relaxations and searches for lower states under strain, in the DFT code, 2 runs (143 atoms): 129 to 167 s each on one H200.", "HSE06 relaxations and searches for lower states under strain, in the DFT code (143 atoms): 150 s on one H100.", "DD-r²SCAN relaxation and search for lower states of the perfect supercell, in the DFT code (144 atoms): 47 s on one H200.", "DD-r²SCAN relaxation and search for lower states, in the DFT code, 2 runs (143 atoms): 36 to 45 s each on one H200.", "DD-r²SCAN relaxation and search for lower states, in the DFT code (143 atoms): 36 s on one H100.", "r²SCAN relaxation and search for lower states of the perfect supercell, in the DFT code (144 atoms): 97 s on 8 vCPUs (AMD EPYC).", "r²SCAN relaxation and search for lower states, in the DFT code, 3 runs (143 atoms): 141 to 173 s each on 8 vCPUs (AMD EPYC)."]}